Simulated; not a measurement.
{"formula": "GdPo", "space_group": "P-6m2", "property": "magnetic ground state among collinear orders", "method": {"name": "r²SCAN+rVV10", "program": "dft", "known_error": "On compounds whose moments are Gd's in our tests, it told rightly whether a magnet has a net moment or is an antiferromagnet in 74 of 88, and gave a net moment to 14 of the 68 antiferromagnets."}, "notes": ["The moments are spins alone, and a site's is that within a sphere whose radius is about 0.4 of its atom's shortest bond.", "The values with spin–orbit coupling rest on a further run, with no atom moved and the spins started along c. All the others leave it out.", "Two compounds that might be among its lowest competing phases, Gd₈Po₃ (structure by analogy, space group C2/m, with 44 atoms in its primitive cell) and Gd₂Po (structure by analogy, space group Pnma, with 36 atoms in its primitive cell), went uncalculated, so the energy above the hull may be too low.", "Rough estimates, from structures that learned potentials relaxed, put some other structures of this formula higher, and DFT didn't calculate them.", "Nearly all the compounds of Po from which the hull is built are copies of like elements' compounds, so a missing competing phase is likelier than usual."], "caution": "Some of these results are doubtful; see the notes after them.", "values": {"magnetic_order": "ferromagnetic", "kind_of_order_is_decided_in_this_method": true, "net_moment_μB_per_formula_unit": 7.95, "magnetisation_T": 1.44, "site_moments_μB": {"Gd": 7.42, "Po": -0.06}, "spin_polarisation_at_fermi_level_percent": -18, "with_spin_orbit": {"sizes_of_spin_moments_μB": {"Gd": 7.4}, "net_spin_moment_μB_per_formula_unit": 7.93}, "without_it_on_the_same_k_points": {"sizes_of_spin_moments_μB": {"Gd": 7.42}, "net_spin_moment_μB_per_formula_unit": 7.95}, "list_of_orders": [{"order": "parallel spins", "energy_meV_per_magnetic_atom": 0}, {"order": "spins opposed in 1/8 of the Gd–Gd pairs at 4.20 Å and none at 7.27 Å", "energy_meV_per_magnetic_atom": 28}, {"order": "spins opposed in 1/4 of the Gd–Gd pairs at 4.20 Å and none at 7.27 Å", "energy_meV_per_magnetic_atom": 61}, {"order": "spins opposed in 3/4 of the Gd–Gd pairs at 4.20 Å and 2/3 at 7.27 Å", "energy_meV_per_magnetic_atom": 138}]}, "structure": {"cell": {"a": 4.198, "c": 4.215}, "sites": [["Gd", "1a", 0, 0, 0], ["Po", "1d", "1/3", "2/3", 0.5]], "relaxed_in": "r²SCAN+rVV10", "starting_structure": "a guess, made by putting other elements into another crystal's structure, with its cell estimated from like compounds, by learned potentials and a fit to DFT's volumes"}, "ground_state": {"method": "r²SCAN+rVV10", "program": "dft", "energy_above_hull_meV_per_atom": 0}, "notes_on_the_results": {"notes": ["By their coarse meshes of k-points, the list's energies can be several meV off.", "The polarisation is averaged over about 0.1 eV, and is negative since it favours the minority spin.", "This is the lowest state found from six collinear starts. The list's distances and energies, per Gd, are from rougher runs with fewer k-points, on the structure relaxed from parallel spins. With the two compared states relaxed and with the full k-points, the best other state of short period (spins opposed in 1/4 of the pairs at 4.20 Å and none at 7.27 Å) lies 59 meV per Gd higher. An order that turns over less often, as with two layers up and two down, or unevenly, as with one spin in four, lies closer to parallel spins, at +28 meV per Gd with the full k-points, but isn't counted as the best other state. The list leaves out further states, from +155 up.", "r²SCAN+rVV10 can choose the wrong magnetic order in a metal."]}}